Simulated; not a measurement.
{"material": "P6₃/mmc WS₂(0001) on P6₃/mmc AgCoO₂(0001)", "family": "junctions of semiconductors and insulators", "design": {"substrate": "AgCoO2", "film": "WS2", "fit": 1}, "method": "One abrupt interface between two stoichiometric slabs in vacuum, at 0 K, with the film strained to the substrate. Indices are on the axes of each space group's standard setting. Each crystal was relaxed beforehand in r²SCAN+rVV10 in VASP. The learned potential PET-MAD ranked its faces and endings, and with D3 chose the arrangement, and but for magnetic metals and some other magnets set the film's thinning and inner displacements and each slab's far face, which DFT holds as they are. r²SCAN+rVV10 in our DFT code (PAW, 480 eV, dipole correction) relaxed up to 6 Å on each side of the interface, and the same atoms of each slab alone, for up to three pairs of endings. The values are those of the pair with the highest work of separation less the cost of its two cuts, which is the potential's less what the bare slabs gain in DFT. Band edges are those of the unstrained bulk crystals in HSE06, plus any spin–orbit shift from r²SCAN in VASP, lined up by the atoms' potentials in each slab's middle, and followed to the interface along any field there.", "check_against_measurements": {"summary": "The valence offsets were compared with published measurements on 103 pairs, whatever face was measured, and the conduction offsets on 40, many of them derived from measured gaps. They were 0.91 and 0.93 eV off (root mean square). Half of the valence offsets were within 0.38 eV, but 19 missed by over 1 eV, and the worst by 3.9 eV. Sorted afterwards, those with a face that is said to be made neutral by a partly filled plane, or with a warning of a field, did no better than predicting no change, and those with a gap of over 6 eV were about 1.2 eV off. The work and the dipole are unchecked. About a fifth of the library was added after this comparison: most of its magnets, ordered alloys and semimetals, every crystal of over 24 atoms, and those with Pr, Nd or a noble gas.", "properties": {"valence offset": {"bar": "missed, with a mean error in a change of 0.92 eV, against a bar of 0.35 and 1.76 for predicting no change", "least_change_taken_as_resolved": "0.95 eV"}, "conduction offset": {"bar": "missed, with a mean error in a change of 0.70 eV, against a bar of 0.35 and 1.42 for predicting no change", "least_change_taken_as_resolved": "0.95 eV"}}}, "warnings": ["Nothing tests how far the two crystals would react in time, or whether this interface could be grown. Other faces, endings or oxygen contents can give very different values."], "caution": "Some of these results are doubtful; see the notes after them.", "substrate": {"formula": "AgCoO2", "space_group": "P6_3/mmc", "lattice_lengths_A": [2.853, 2.853, 12.242], "face": "(0001)", "cells_in_the_ending": 2, "outer_planes_before_relaxing": "Ag, O₂ at 2.1 Å", "on_the_relaxed_bare_face": "each element's outermost atom lies at a depth of 0.0 Å for Ag, 1.7 Å for O and 2.7 Å for Co", "hse06_gap_eV": 2.8, "r2scan_rvv10_gap_without_spin_orbit_coupling_eV": 1.12, "spin_orbit_coupling_included": true, "bare_ionisation_energy_eV": 5.26, "bare_electron_affinity_eV": 2.47}, "film": {"formula": "WS2", "space_group": "P6_3/mmc", "lattice_lengths_A": [3.167, 3.167, 12.419], "face": "(0001)", "cells_in_the_ending": 1, "outer_planes_before_relaxing": "S, W at 1.6 Å", "on_the_relaxed_bare_face": "each element's outermost atom lies at a depth of 0.0 Å for S and 1.5 Å for W", "note": "The lattice lengths are the unstrained crystal's, and the bare levels the strained film's.", "hse06_gap_eV": 1.5, "r2scan_rvv10_gap_without_spin_orbit_coupling_eV": 1.11, "spin_orbit_coupling_included": true, "bare_ionisation_energy_eV": 5.67, "bare_electron_affinity_eV": 4.16}, "fit": "3 cells of WS₂(0001) on 4 of AgCoO₂(0001), with [01-10] along [1-210], in 28.2 Å² and 100 atoms; the film is strained by +4.0% and +4.0% in the plane and −1.3% along its normal", "values": {"valence_offset_eV": 0.17, "conduction_offset_eV": -1.12, "work_of_separation_J_per_m2": 1.04, "shortest_distance_across_A": 2.29, "interface_dipole_eV": 0.57, "alignment": "straddling (type I), with the lower conduction edge in WS₂ and the higher valence edge in WS₂"}, "standard_errors": {}, "definitions": {"valence_offset_eV": "The film's valence edge less the substrate's.", "conduction_offset_eV": "The film's conduction edge less the substrate's.", "work_of_separation_J_per_m2": "The energy to part the interface into two relaxed slabs, with the film still strained.", "shortest_distance_across_A": "The shortest distance between an atom of the substrate and one of the film.", "interface_dipole_eV": "How far joining raises the film's levels against the substrate's, from where a common vacuum level puts them."}, "search": ["the learned potential PET-MAD, with D3's dispersion, relaxed 32 placings, and has a work of separation of 1.24 J/m² for this one", "AgCoO₂(0001) is made neutral by a partly filled outer plane, and ends, before relaxing and in 2 cells of its face, in Ag, O₂ at 2.1 Å", "WS₂ ends, before relaxing and in one cell of its face, in S, W at 1.6 Å"], "other_endings": [], "bonding": "shortest distance across 2.29 Å (S–Ag, the film's atom first); contacts within 1.17 times their covalent radii and 0.7 Å of both atoms' shortest: S–Ag 7.1 per nm² at 2.29–2.43 Å", "structure": {"cell_A": [[2.853, 4.941, 0.0], [-5.706, 0.0, 0.0], [0.0, 0.0, 61.44]], "symbols": "Ag O O Co Co O O Ag Ag O O Co Co O O Ag Ag O O Co Co O O Ag Ag O O Co Co O O Ag Ag O O Co Co O O Ag Ag O O Co Co O O Ag Ag O O Co Co O O Ag Ag O O Co Co O O Ag S W S S W S S W S S W S S W S S W S S W S S W S S W S S W S S W S S W S", "substrate_atoms": 64, "positions_from_the_learned_potential_A": [[-4.27, 0.67, 6.92], [-1.43, 4.15, 8.65], [-2.85, 1.62, 8.61], [-2.85, 0.0, 9.6], [-1.43, 2.48, 9.55], [-1.43, 0.84, 10.53], [-2.85, 3.28, 10.51], [-1.43, 0.82, 12.62], [-2.85, 3.29, 12.62], [-1.43, 0.82, 14.72], [-2.85, 3.29, 14.72], [-2.85, 0.0, 15.68], [-1.43, 2.47, 15.68], [-1.43, 4.12, 16.64], [-2.85, 1.65, 16.64], [-1.43, 4.12, 18.74], [-2.85, 1.65, 18.74], [-1.43, 4.12, 20.84], [-2.85, 1.65, 20.84], [-2.85, 0.0, 21.8], [-1.43, 2.47, 21.8], [-1.43, 0.82, 22.76], [-2.85, 3.29, 22.76], [-1.43, 0.82, 24.86], [-2.85, 3.29, 24.86], [-1.42, 0.82, 26.95], [-2.86, 3.31, 26.96], [-0.0, 4.93, 27.89], [-1.42, 2.48, 27.89], [-1.4, 4.1, 28.86], [-2.86, 1.65, 28.82], [-2.85, 1.62, 30.85], [-1.42, 0.67, 6.92], [1.43, 4.15, 8.65], [-0.0, 1.62, 8.61], [-0.0, 0.0, 9.6], [1.43, 2.48, 9.55], [-4.28, 0.84, 10.53], [-0.0, 3.28, 10.51], [-4.28, 0.82, 12.62], [-0.0, 3.29, 12.62], [-4.28, 0.82, 14.72], [-0.0, 3.29, 14.72], [0.0, 0.0, 15.68], [1.43, 2.47, 15.68], [1.43, 4.12, 16.64], [-0.0, 1.65, 16.64], [1.43, 4.12, 18.74], [-0.0, 1.65, 18.74], [1.43, 4.12, 20.84], [-0.0, 1.65, 20.84], [0.0, 0.0, 21.8], [1.43, 2.47, 21.8], [-4.28, 0.82, 22.76], [-0.0, 3.29, 22.76], [-4.28, 0.82, 24.86], [-0.0, 3.29, 24.86], [-4.29, 0.82, 26.95], [-0.0, 3.3, 26.94], [-0.0, 0.0, 27.94], [1.41, 2.48, 27.89], [1.39, 4.1, 28.86], [-0.0, 1.68, 28.86], [0.0, 3.31, 30.63], [0.96, 4.9, 54.52], [-2.84, 4.9, 52.99], [0.96, 4.91, 51.46], [-2.84, 4.89, 48.39], [0.97, 4.9, 46.87], [-2.84, 4.89, 45.34], [0.97, 4.9, 42.27], [-2.84, 4.9, 40.74], [0.97, 4.9, 39.21], [-2.84, 4.92, 36.17], [0.99, 4.9, 34.63], [-2.84, 4.92, 33.09], [-1.89, 3.26, 54.52], [0.01, 3.26, 52.99], [-1.89, 3.26, 51.46], [0.02, 3.25, 48.39], [-1.89, 3.25, 46.87], [0.02, 3.25, 45.34], [-1.89, 3.25, 42.27], [0.02, 3.25, 40.74], [-1.89, 3.25, 39.21], [0.01, 3.27, 36.14], [-1.89, 3.31, 34.63], [0.01, 3.27, 33.08], [-4.74, 1.61, 54.52], [-2.84, 1.61, 52.99], [-4.74, 1.61, 51.46], [-2.84, 1.6, 48.39], [-4.74, 1.6, 46.87], [-2.84, 1.6, 45.34], [-4.74, 1.6, 42.27], [-2.84, 1.6, 40.74], [-4.74, 1.6, 39.21], [-2.84, 1.62, 36.13], [0.93, 1.61, 34.63], [-2.84, 1.62, 33.16]], "relaxed_positions_A": [[-4.27, 0.67, 6.92], [-1.43, 4.15, 8.65], [-2.85, 1.62, 8.61], [-2.85, 0.0, 9.6], [-1.43, 2.48, 9.55], [-1.43, 0.84, 10.53], [-2.85, 3.28, 10.51], [-1.43, 0.82, 12.62], [-2.85, 3.29, 12.62], [-1.43, 0.82, 14.72], [-2.85, 3.29, 14.72], [-2.85, 0.0, 15.68], [-1.43, 2.47, 15.68], [-1.43, 4.12, 16.64], [-2.85, 1.65, 16.64], [-1.43, 4.12, 18.74], [-2.85, 1.65, 18.74], [-1.43, 4.12, 20.84], [-2.85, 1.65, 20.84], [-2.85, 0.0, 21.8], [-1.43, 2.47, 21.8], [-1.43, 0.82, 22.76], [-2.85, 3.29, 22.76], [-1.43, 0.82, 24.86], [-2.85, 3.29, 24.86], [-1.41, 0.82, 26.96], [-2.85, 3.31, 26.96], [-0.0, 4.93, 27.9], [-1.42, 2.48, 27.9], [-1.39, 4.1, 28.89], [-2.85, 1.65, 28.82], [-2.84, 1.62, 30.83], [-1.42, 0.67, 6.92], [1.43, 4.15, 8.65], [-0.0, 1.62, 8.61], [-0.0, 0.0, 9.6], [1.43, 2.48, 9.55], [-4.28, 0.84, 10.53], [-0.0, 3.28, 10.51], [-4.28, 0.82, 12.62], [0.0, 3.29, 12.62], [-4.28, 0.82, 14.72], [0.0, 3.29, 14.72], [0.0, 0.0, 15.68], [1.43, 2.47, 15.68], [1.43, 4.12, 16.64], [0.0, 1.65, 16.64], [1.43, 4.12, 18.74], [0.0, 1.65, 18.74], [1.43, 4.12, 20.84], [0.0, 1.65, 20.84], [0.0, 0.0, 21.8], [1.43, 2.47, 21.8], [-4.28, 0.82, 22.76], [0.0, 3.29, 22.76], [-4.28, 0.82, 24.86], [0.0, 3.29, 24.86], [-4.3, 0.82, 26.96], [0.0, 3.29, 26.95], [-0.0, 0.0, 27.97], [1.42, 2.48, 27.9], [1.39, 4.1, 28.89], [-0.0, 1.69, 28.89], [0.0, 3.29, 30.62], [0.96, 4.92, 54.52], [-2.84, 4.92, 52.99], [0.96, 4.92, 51.46], [-2.84, 4.91, 48.39], [0.96, 4.91, 46.87], [-2.84, 4.91, 45.34], [0.96, 4.91, 42.27], [-2.84, 4.91, 40.74], [0.96, 4.91, 39.21], [-2.84, 4.92, 36.11], [0.98, 4.9, 34.58], [-2.84, 4.92, 33.04], [-1.89, 3.27, 54.52], [0.01, 3.27, 52.99], [-1.89, 3.28, 51.46], [0.01, 3.26, 48.39], [-1.89, 3.26, 46.87], [0.01, 3.26, 45.34], [-1.89, 3.27, 42.27], [0.01, 3.27, 40.74], [-1.89, 3.27, 39.21], [0.01, 3.27, 36.1], [-1.89, 3.3, 34.58], [0.01, 3.27, 33.05], [-4.74, 1.63, 54.52], [-2.84, 1.63, 52.99], [-4.74, 1.63, 51.46], [-2.84, 1.62, 48.39], [-4.74, 1.62, 46.87], [-2.84, 1.62, 45.34], [-4.74, 1.62, 42.27], [-2.84, 1.62, 40.74], [-4.74, 1.62, 39.21], [-2.84, 1.62, 36.08], [0.93, 1.61, 34.58], [-2.84, 1.62, 33.12]], "largest_force_eV_per_A": 0.015}, "notes_on_the_results": {"warnings": ["Alone, the slab of AgCoO₂ has states deep in its gap, as a face that isn't fully reconstructed does. Its bare levels, the dipole and the work may therefore be far from a real surface's, and so may the line-up where the crystals hardly bond.", "The joined cell has next to no gap in r²SCAN, so the offsets depend on how the states there are filled.", "The joined cell has rearranged, moving an atom of Ag in AgCoO₂ by 1.7 Å, and another search could end elsewhere.", "Alone, the slab of AgCoO₂ has rearranged, moving an atom of Ag by 1.6 Å, much as in the joined cell. Its bare levels are that slab's, and the work is measured against it."]}, "run_times": ["structure search with the learned potential PET-MAD and D3 (100 atoms): 220 s on 16 vCPUs (AMD EPYC).", "r²SCAN+rVV10 potentials and edges of a bulk crystal in our DFT code, 2 runs (6 to 8 atoms): 4 to 7 s each on 16 vCPUs (AMD EPYC).", "HSE06 band edges of a bulk crystal in our DFT code, 2 runs (6 to 8 atoms): 9 to 10 s each on 16 vCPUs (AMD EPYC).", "r²SCAN+rVV10 relaxation of a slab in our DFT code, 3 runs (36 to 100 atoms): 44 to 447 s each on 16 vCPUs (AMD EPYC).", "r²SCAN+rVV10 single point of a slab in our DFT code, 3 runs (36 to 100 atoms): 13 to 217 s each on 16 vCPUs (AMD EPYC)."]}